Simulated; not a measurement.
{"formula": "Fr2HgF5", "space_group": "P4/mmm", "property": "band gap", "method": {"name": "HSE06, without phonons or spin–orbit coupling, but for the values that name the coupling", "program": "dft", "known_error": "We have no test on such magnets, and in our tests on 44 magnetic insulators of 3d metals HSE06 missed the measured gap by 0.7 eV on average."}, "notes": ["Whether the gap is direct is judged in the zone of the magnetic cell, which is twice as large as the crystal's primitive cell and folds its bands.", "That is with the moments along c, and is only an estimate, since a magnet's band edges may be other states in the two methods.", "The remaining notes are on the crystal's structure and ground state.", "Nearly all the compounds of Fr from which the hull is built are copies of like elements' compounds, so a missing competing phase is likelier than usual.", "r²SCAN can choose the wrong magnetic order, or give one to a crystal that really has none."], "structure": {"cell": {"a": 6.494, "c": 4.689}, "sites": [["Fr", "2e", 0, 0.5, 0.5], ["Hg", "1a", 0, 0, 0], ["F", "1b", 0, 0, 0.5], ["F", "4j", 0.2278, 0.2278, 0]], "relaxed_in": "r²SCAN", "starting_structure": "a guess, made by putting other elements into another crystal's structure, with its cell estimated from like compounds, by learned potentials and a fit to DFT's volumes"}, "values": {"band_gap_eV": 1.64, "gap_type": "direct", "least_direct_gap_eV": 1.64, "band_gap_with_spin_orbit_eV": 1.64, "sizes_of_the_largest_moments_within_atomic_spheres_μB": {"Hg": 0.35, "F": 0.17}}, "ground_state": {"method": "r²SCAN", "program": "dft", "energy_above_hull_meV_per_atom": 0, "band_gap_eV": 0.47, "band_gap_with_spin_orbit_eV": 0.47, "magnetic_order": "antiferromagnetic"}, "notes_on_the_results": {"notes": ["Spin–orbit coupling doesn't change the gap in r²SCAN on this structure, and so is taken not to change HSE06's.", "The coupling changes the ground state's gap by at most a third, and on average narrows its direct gaps by under a third of the least one, so the bands are taken not to be inverted by it."]}, "run_times": {"this_property": ["HSE06 single point with band energies (16 atoms, 16 k-points, bands at 2 k-points, spin-polarised): 19 s on 32 vCPUs (Intel Xeon)."]}}